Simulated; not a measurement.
{"formula": "Ca3Ga2Bi4", "space_group": "C2/c", "property": "Bader charges", "method": {"name": "r²SCAN+rVV10, with Bader's analysis of the density", "program": "our DFT code", "known_error": "In our tests on over 100 crystals, our DFT code's and VASP's mean charges of an element differed by 0.01 e in the median, and by about 0.3 e at most, in perchlorates, where our DFT code's match a calculation with all the electrons."}, "notes": ["Sites are numbered by element in the order of the structure's list, and are given only where an element's atoms differ by 0.05 e or more.", "A Bader charge is not an oxidation state: in a salt it's usually smaller, and in an alloy it also counts how the atoms share the space.", "Our own script averages the atoms' charges, and gives any maximum of the density on a bond between two like atoms of a non-metal or metalloid to those atoms.", "Electrons between the atoms, as in an electride, count as an atom's unless the density has a maximum there.", "The values leave out spin–orbit coupling."], "caution": "The crystal's structure or ground state is in some doubt; see the notes after the results.", "structure": {"cell": {"a": 14.027, "b": 11.134, "c": 7.179, "beta": 93.39}, "sites": [["Ca", "4e", 0, 0.1049, 0.25], ["Ca", "8f", 0.127, 0.3817, 0.011], ["Ga", "8f", 0.2059, 0.1145, 0.585], ["Bi", "8f", 0.1078, 0.3289, 0.4948], ["Bi", "8f", 0.1446, 0.0982, 0.9354]], "relaxed_in": "r²SCAN+rVV10", "starting_structure": "a guess, made by putting other elements into another crystal's structure, and relaxing or resizing it with learned potentials"}, "values": {"mean_charges_e": {"Ca": 1.4, "Ga": 0.23, "Bi": -1.16}, "charges_of_unlike_sites_e": {"Bi1": -1.22, "Bi2": -1.11}, "mean_basin_volumes_Å3": {"Ca": 16.2, "Ga": 21.3, "Bi": 47.1}}, "ground_state": {"method": "r²SCAN+rVV10", "program": "our DFT code", "energy_above_hull_meV_per_atom": 68, "magnetic_order": "none"}, "notes_on_the_results": {"notes": ["The remaining notes are on the crystal's structure and ground state.", "The ground state's bands, in r²SCAN+rVV10, touch or overlap only slightly, and that functional can close a real gap.", "Spin–orbit coupling takes the ground state's density of states at the Fermi level from 0.03 to 0.11 per eV per atom."]}, "run_times": {"this_property": ["Our DFT code, r²SCAN+rVV10 single point with Bader charges (18 atoms, 80 k-points): 26 s on 16 vCPUs (Intel Xeon)."]}}